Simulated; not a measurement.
{"formula": "Ba3AgNbS6", "space_group": "R-3c", "property": "Bader charges", "method": {"name": "r²SCAN+rVV10, with Bader's analysis of the density", "program": "our DFT code", "known_error": "In our tests on over 100 crystals, our DFT code's and VASP's mean charges of an element differed by 0.01 e in the median, and by about 0.3 e at most, in perchlorates, where our DFT code's match a calculation with all the electrons."}, "notes": ["A Bader charge is not an oxidation state: in a salt it's usually smaller, and in an alloy it also counts how the atoms share the space.", "Our own script averages the atoms' charges, and gives any maximum of the density on a bond between two like atoms of a non-metal or metalloid to those atoms.", "The remaining notes are on the crystal's structure and ground state.", "r²SCAN+rVV10 puts Cu's and Ag's filled d levels too high, so such a compound's gap is typically 0.6 to 1.1 eV too narrow, and can close."], "structure": {"cell": {"a": 11.91, "c": 13.754}, "sites": [["Ag", "6a", 0, 0, 0.25], ["Ba", "18e", 0.3728, 0, 0.25], ["Nb", "6b", 0, 0, 0], ["S", "36f", 0.025, 0.179, 0.3937]], "relaxed_in": "r²SCAN+rVV10", "starting_structure": "a guess, made by putting other elements into another crystal's structure, and relaxing or resizing it with learned potentials"}, "values": {"mean_charges_e": {"Ag": 0.49, "Ba": 1.48, "Nb": 2.11, "S": -1.17}, "mean_basin_volumes_Å3": {"Ag": 21.4, "Ba": 25.9, "Nb": 11.8, "S": 28.4}}, "ground_state": {"method": "r²SCAN+rVV10", "program": "our DFT code", "energy_above_hull_meV_per_atom": 0, "magnetic_order": "none"}, "run_times": {"this_property": ["Our DFT code, r²SCAN+rVV10 single point with Bader charges (22 atoms, 108 k-points): 17 s on 16 vCPUs (AMD EPYC)."]}}